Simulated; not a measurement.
{"material": "Cmc2₁ Rb₂S₃(110) on Fm-3m MnO(100)", "family": "junctions of semiconductors and insulators", "design": {"substrate": "MnO", "film": "Rb2S3", "fit": 1}, "method": "One abrupt interface between two stoichiometric slabs in vacuum, at 0 K, with the film strained to the substrate. Indices are on the axes of each space group's standard setting. Each crystal was relaxed beforehand in r²SCAN+rVV10 in VASP. The learned potential PET-MAD ranked its faces and endings, and with D3 chose the arrangement, and but for magnetic metals and some other magnets set the film's thinning and inner displacements and each slab's far face, which DFT holds as they are. r²SCAN+rVV10 in our DFT code (PAW, 480 eV, dipole correction) relaxed up to 6 Å on each side of the interface, and the same atoms of each slab alone, for up to three pairs of endings. The values are those of the pair with the highest work of separation less the cost of its two cuts, which is the potential's less what the bare slabs gain in DFT. Band edges are those of the unstrained bulk crystals in HSE06, plus any spin–orbit shift from r²SCAN in VASP, lined up by the atoms' potentials in each slab's middle, and followed to the interface along any field there.", "check_against_measurements": {"summary": "The valence offsets were compared with published measurements on 103 pairs, whatever face was measured, and the conduction offsets on 40, many of them derived from measured gaps. They were 0.91 and 0.93 eV off (root mean square). Half of the valence offsets were within 0.38 eV, but 19 missed by over 1 eV, and the worst by 3.9 eV. Sorted afterwards, those with a face that is said to be made neutral by a partly filled plane, or with a warning of a field, did no better than predicting no change, and those with a gap of over 6 eV were about 1.2 eV off. The work and the dipole are unchecked. About a fifth of the library was added after this comparison: most of its magnets, ordered alloys and semimetals, every crystal of over 24 atoms, and those with Pr, Nd or a noble gas.", "properties": {"valence offset": {"bar": "missed, with a mean error in a change of 0.92 eV, against a bar of 0.35 and 1.76 for predicting no change", "least_change_taken_as_resolved": "0.95 eV"}, "conduction offset": {"bar": "missed, with a mean error in a change of 0.70 eV, against a bar of 0.35 and 1.42 for predicting no change", "least_change_taken_as_resolved": "0.95 eV"}}}, "known_limit": "Our DFT code often warns that a k-mesh, which is shifted off Γ, lacks the crystal's symmetry. For 107 bulk crystals with that warning, the HSE06 gaps were within 0.1 eV of VASP's. Its effect on the slabs is untested.", "warnings": ["HSE06 can miss a magnet's gap by over 1 eV. It makes those of iron(III)'s and chromium(III)'s oxides too wide, and those of manganese(II)'s compounds too narrow.", "Nothing tests how far the two crystals would react in time, or whether this interface could be grown. Other faces, endings or oxygen contents can give very different values."], "substrate": {"formula": "MnO", "space_group": "Fm-3m", "lattice_lengths_A": [4.399, 4.399, 4.399], "face": "(100)", "cells_in_the_ending": 1, "outer_planes_before_relaxing": "Mn₂O₂, Mn₂O₂ at 2.2 Å", "on_the_relaxed_bare_face": "each element's outermost atom lies at a depth of 0.0 Å for O and 0.0 Å for Mn", "space_group_note": "The group is that without the spins. The cell was relaxed in a magnetic order of lower symmetry.", "hse06_gap_eV": 3.01, "r2scan_rvv10_gap_without_spin_orbit_coupling_eV": 1.68, "spin_orbit_coupling_included": false, "bare_ionisation_energy_eV": 5.03, "bare_electron_affinity_eV": 2.02}, "film": {"formula": "Rb2S3", "space_group": "Cmc2_1", "lattice_lengths_A": [7.463, 10.368, 7.638], "face": "(110)", "cells_in_the_ending": 1, "outer_planes_before_relaxing": "RbS, S at 1.3 Å, RbS at 2.1 Å, RbS at 3.1 Å", "on_the_relaxed_bare_face": "each element's outermost atom lies at a depth of 0.0 Å for S and 0.1 Å for Rb", "note": "The lattice lengths are the unstrained crystal's, and the bare levels the strained film's.", "hse06_gap_eV": 2.4, "r2scan_rvv10_gap_without_spin_orbit_coupling_eV": 1.59, "spin_orbit_coupling_included": true, "bare_ionisation_energy_eV": 4.1, "bare_electron_affinity_eV": 1.7}, "fit": "2 cells of Rb₂S₃(110) on 5 of MnO(100), with [1-10] along [01-1], in 96.7 Å² and 240 atoms; the film is strained by +2.8% and −3.6% in the plane and +0.5% along its normal", "values": {"valence_offset_eV": 0.17, "conduction_offset_eV": -0.44, "work_of_separation_J_per_m2": 0.4, "shortest_distance_across_A": 2.58, "interface_dipole_eV": -0.77, "alignment": "straddling (type I), with the lower conduction edge in Rb₂S₃ and the higher valence edge in Rb₂S₃"}, "standard_errors": {}, "definitions": {"valence_offset_eV": "The film's valence edge less the substrate's.", "conduction_offset_eV": "The film's conduction edge less the substrate's.", "work_of_separation_J_per_m2": "The energy to part the interface into two relaxed slabs, with the film still strained.", "shortest_distance_across_A": "The shortest distance between an atom of the substrate and one of the film.", "interface_dipole_eV": "How far joining raises the film's levels against the substrate's, from where a common vacuum level puts them."}, "search": ["the learned potential PET-MAD, with D3's dispersion, relaxed 32 placings, and has a work of separation of 0.28 J/m² for this one", "MnO ends, before relaxing and in one cell of its face, in Mn₂O₂, Mn₂O₂ at 2.2 Å", "Rb₂S₃ ends, before relaxing and in one cell of its face, in RbS, S at 1.3 Å, RbS at 2.1 Å, RbS at 3.1 Å", "the potential has no spin, and was given Mg in place of Mn", "in the search, magnetic MnO kept its bulk's structure throughout"], "other_endings": [], "bonding": "shortest distance across 2.58 Å (S–Mn, the film's atom first); contacts within 1.17 times their covalent radii and 0.7 Å of both atoms' shortest: S–Mn 2.1 per nm² at 2.58–2.63 Å, Rb–O 2.1 per nm² at 3.06–3.08 Å, Rb–Mn 4.1 per nm² at 3.24–3.68 Å", "magnetism": ["bulk MnO is antiferromagnetic, with 4.4 µB on Mn, which came lowest from 3 collinear starts in VASP's r²SCAN before it was relaxed, by 50 meV for each magnetic atom; longer and non-collinear orders weren't tried, and the real crystal's may differ", "in our DFT code's spheres, which differ from VASP's, its magnetic atoms nearest the interface have 4.0 to 4.2 µB on Mn, against 4.1 µB on Mn at the bare face; inside the slab they have 4.2 µB on Mn", "MnO's cells are counted as magnetic ones, and its slab's moments needn't cancel", "with spins started as in the bulk, the joined cell has 0.0 µB, and its parts 0.0"], "moments_of_the_structures_atoms_bohr_magnetons": [4.16, 0.04, -4.16, -0.04, 4.16, -0.01, -4.16, 0.01, 4.16, 0.0, -4.16, -0.0, 4.16, -0.0, -4.16, 0.0, 4.16, 0.0, -4.16, -0.0, 4.16, -0.0, -4.16, 0.0, 4.15, -0.0, -4.16, 0.0, 4.12, -0.01, -4.1, -0.02, 4.19, -0.04, -4.03, 0.03, 4.16, 0.04, -4.16, -0.04, 4.16, -0.01, -4.16, 0.01, 4.16, 0.0, -4.16, -0.0, 4.16, -0.0, -4.16, 0.0, 4.16, -0.0, -4.16, 0.0, 4.16, -0.0, -4.16, -0.0, 4.15, -0.0, -4.15, -0.0, 4.13, 0.01, -4.14, -0.01, 4.12, -0.04, -4.12, 0.03, 4.16, 0.04, -4.16, -0.04, 4.16, -0.01, -4.16, 0.01, 4.16, 0.0, -4.16, -0.0, 4.16, -0.0, -4.16, 0.0, 4.16, 0.0, -4.16, -0.0, 4.16, -0.0, -4.16, -0.0, 4.13, -0.0, -4.16, 0.0, 4.12, 0.02, -4.12, -0.03, 4.11, -0.03, -4.01, 0.03, 4.16, 0.04, -4.16, -0.04, 4.16, -0.01, -4.16, 0.01, 4.16, 0.0, -4.16, -0.0, 4.16, -0.0, -4.16, 0.0, 4.16, 0.0, -4.16, -0.0, 4.16, -0.0, -4.16, -0.0, 4.16, -0.0, -4.16, 0.0, 4.13, -0.01, -4.13, -0.02, 4.19, -0.04, -4.09, 0.03, 4.16, 0.04, -4.16, -0.04, 4.16, -0.01, -4.16, 0.01, 4.16, 0.0, -4.16, -0.0, 4.16, -0.0, -4.16, 0.0, 4.16, 0.0, -4.16, 0.0, 4.16, -0.0, -4.16, -0.0, 4.15, -0.0, -4.15, -0.0, 4.13, 0.02, -4.14, -0.02, 4.1, -0.03, -4.08, 0.04, -0.0, 0.0, 0.0, 0.0, 0.0, 0.0, -0.0, 0.0, 0.0, 0.0, 0.0, 0.0, 0.0, 0.0, 0.0, 0.0, 0.0, 0.0, 0.0, 0.0, 0.0, 0.0, -0.0, 0.0, 0.0, -0.0, 0.0, -0.0, 0.01, -0.01, -0.0, 0.0, 0.0, 0.0, 0.0, 0.0, 0.0, 0.0, 0.0, 0.0, 0.0, 0.0, 0.0, 0.0, 0.0, 0.0, 0.0, 0.0, 0.0, 0.0, 0.0, -0.0, -0.0, 0.0, 0.01, -0.0, 0.0, 0.0, 0.01, -0.01], "structure": {"cell_A": [[0.0, 6.158, 0.0], [-15.706, 0.0, 0.0], [0.0, 0.0, 51.2]], "symbols": "Mn O Mn O Mn O Mn O Mn O Mn O Mn O Mn O Mn O Mn O Mn O Mn O Mn O Mn O Mn O Mn O Mn O Mn O Mn O Mn O Mn O Mn O Mn O Mn O Mn O Mn O Mn O Mn O Mn O Mn O Mn O Mn O Mn O Mn O Mn O Mn O Mn O Mn O Mn O Mn O Mn O Mn O Mn O Mn O Mn O Mn O Mn O Mn O Mn O Mn O Mn O Mn O Mn O Mn O Mn O Mn O Mn O Mn O Mn O Mn O Mn O Mn O Mn O Mn O Mn O Mn O Mn O Mn O Mn O Mn O Mn O Mn O Mn O Mn O Mn O Mn O Mn O Mn O Mn O Mn O Mn O Mn O Mn O Mn O Mn O Mn O Mn O Mn O Mn O Mn O Rb S S Rb S S Rb S S Rb Rb S S Rb S S Rb S S Rb Rb S S Rb S S Rb S S Rb Rb S S Rb S S Rb S S Rb Rb S S Rb S S Rb S S Rb Rb S S Rb S S Rb S S Rb", "substrate_atoms": 180, "positions_from_the_learned_potential_A": [[-12.56, 5.66, 6.88], [-10.99, 1.04, 6.88], [-12.56, 2.58, 6.88], [-10.99, 4.12, 6.88], [-10.99, 1.1, 9.08], [-12.56, 2.64, 9.08], [-10.99, 4.18, 9.08], [-12.56, 5.72, 9.08], [-12.56, 2.7, 11.28], [-10.99, 4.24, 11.28], [-12.56, 5.78, 11.28], [-10.99, 1.16, 11.28], [-10.99, 4.3, 13.47], [-12.56, 5.84, 13.47], [-10.99, 1.23, 13.47], [-12.56, 2.76, 13.47], [-12.56, 5.91, 15.67], [-10.99, 1.29, 15.67], [-12.56, 2.83, 15.67], [-10.99, 4.37, 15.67], [-10.99, 1.35, 17.87], [-12.56, 2.89, 17.87], [-10.99, 4.43, 17.87], [-12.56, 5.97, 17.87], [-12.56, 2.95, 20.07], [-10.99, 4.49, 20.07], [-12.56, 6.03, 20.07], [-10.99, 1.41, 20.07], [-10.99, 4.56, 22.27], [-12.56, 6.1, 22.27], [-10.99, 1.48, 22.27], [-12.56, 3.02, 22.27], [-12.56, -0.0, 24.47], [-10.99, 1.54, 24.47], [-12.56, 3.08, 24.47], [-10.99, 4.62, 24.47], [-9.42, 5.66, 6.88], [-7.85, 1.04, 6.88], [-9.42, 2.58, 6.88], [-7.85, 4.12, 6.88], [-7.85, 1.1, 9.08], [-9.42, 2.64, 9.08], [-7.85, 4.18, 9.08], [-9.42, 5.72, 9.08], [-9.42, 2.7, 11.28], [-7.85, 4.24, 11.28], [-9.42, 5.78, 11.28], [-7.85, 1.16, 11.28], [-7.85, 4.3, 13.47], [-9.42, 5.84, 13.47], [-7.85, 1.23, 13.47], [-9.42, 2.76, 13.47], [-9.42, 5.91, 15.67], [-7.85, 1.29, 15.67], [-9.42, 2.83, 15.67], [-7.85, 4.37, 15.67], [-7.85, 1.35, 17.87], [-9.42, 2.89, 17.87], [-7.85, 4.43, 17.87], [-9.42, 5.97, 17.87], [-9.42, 2.95, 20.07], [-7.85, 4.49, 20.07], [-9.42, 6.03, 20.07], [-7.85, 1.41, 20.07], [-7.85, 4.56, 22.27], [-9.42, 6.1, 22.27], [-7.85, 1.48, 22.27], [-9.42, 3.02, 22.27], [-9.42, -0.0, 24.47], [-7.85, 1.54, 24.47], [-9.42, 3.08, 24.47], [-7.85, 4.62, 24.47], [-6.28, 5.66, 6.88], [-4.71, 1.04, 6.88], [-6.28, 2.58, 6.88], [-4.71, 4.12, 6.88], [-4.71, 1.1, 9.08], [-6.28, 2.64, 9.08], [-4.71, 4.18, 9.08], [-6.28, 5.72, 9.08], [-6.28, 2.7, 11.28], [-4.71, 4.24, 11.28], [-6.28, 5.78, 11.28], [-4.71, 1.16, 11.28], [-4.71, 4.3, 13.47], [-6.28, 5.84, 13.47], [-4.71, 1.23, 13.47], [-6.28, 2.76, 13.47], [-6.28, 5.91, 15.67], [-4.71, 1.29, 15.67], [-6.28, 2.83, 15.67], [-4.71, 4.37, 15.67], [-4.71, 1.35, 17.87], [-6.28, 2.89, 17.87], [-4.71, 4.43, 17.87], [-6.28, 5.97, 17.87], [-6.28, 2.95, 20.07], [-4.71, 4.49, 20.07], [-6.28, 6.03, 20.07], [-4.71, 1.41, 20.07], [-4.71, 4.56, 22.27], [-6.28, 6.1, 22.27], [-4.71, 1.48, 22.27], [-6.28, 3.02, 22.27], [-6.28, -0.0, 24.47], [-4.71, 1.54, 24.47], [-6.28, 3.08, 24.47], [-4.71, 4.62, 24.47], [-3.14, 5.66, 6.88], [-1.57, 1.04, 6.88], [-3.14, 2.58, 6.88], [-1.57, 4.12, 6.88], [-1.57, 1.1, 9.08], [-3.14, 2.64, 9.08], [-1.57, 4.18, 9.08], [-3.14, 5.72, 9.08], [-3.14, 2.7, 11.28], [-1.57, 4.24, 11.28], [-3.14, 5.78, 11.28], [-1.57, 1.16, 11.28], [-1.57, 4.3, 13.47], [-3.14, 5.84, 13.47], [-1.57, 1.23, 13.47], [-3.14, 2.76, 13.47], [-3.14, 5.91, 15.67], [-1.57, 1.29, 15.67], [-3.14, 2.83, 15.67], [-1.57, 4.37, 15.67], [-1.57, 1.35, 17.87], [-3.14, 2.89, 17.87], [-1.57, 4.43, 17.87], [-3.14, 5.97, 17.87], [-3.14, 2.95, 20.07], [-1.57, 4.49, 20.07], [-3.14, 6.03, 20.07], [-1.57, 1.41, 20.07], [-1.57, 4.56, 22.27], [-3.14, 6.1, 22.27], [-1.57, 1.48, 22.27], [-3.14, 3.02, 22.27], [-3.14, -0.0, 24.47], [-1.57, 1.54, 24.47], [-3.14, 3.08, 24.47], [-1.57, 4.62, 24.47], [-15.71, 5.66, 6.88], [-14.14, 1.04, 6.88], [-15.71, 2.58, 6.88], [-14.14, 4.12, 6.88], [-14.14, 1.1, 9.08], [-15.71, 2.64, 9.08], [-14.14, 4.18, 9.08], [-15.71, 5.72, 9.08], [-15.71, 2.7, 11.28], [-14.14, 4.24, 11.28], [-15.71, 5.78, 11.28], [-14.14, 1.16, 11.28], [-14.14, 4.3, 13.47], [-15.71, 5.84, 13.47], [-14.14, 1.23, 13.47], [-15.71, 2.76, 13.47], [-15.71, 5.91, 15.67], [-14.14, 1.29, 15.67], [-15.71, 2.83, 15.67], [-14.14, 4.37, 15.67], [-14.14, 1.35, 17.87], [-15.71, 2.89, 17.87], [-14.14, 4.43, 17.87], [-15.71, 5.97, 17.87], [-15.71, 2.95, 20.07], [-14.14, 4.49, 20.07], [-15.71, 6.03, 20.07], [-14.14, 1.41, 20.07], [-14.14, 4.56, 22.27], [-15.71, 6.1, 22.27], [-14.14, 1.48, 22.27], [-15.71, 3.02, 22.27], [0.0, 0.0, 24.47], [-14.14, 1.54, 24.47], [0.0, 3.08, 24.47], [-14.14, 4.62, 24.47], [-9.28, 2.43, 44.27], [-8.32, 5.5, 44.32], [-7.07, 0.46, 43.1], [-3.32, 5.75, 42.45], [-4.18, 2.65, 42.22], [-8.16, 0.98, 41.39], [-7.15, 4.04, 41.26], [-3.02, 3.17, 40.56], [-4.18, 4.52, 39.47], [-5.49, 1.44, 39.19], [-9.42, 0.3, 38.36], [-8.12, 3.34, 38.1], [-6.95, 4.68, 37.01], [-3.27, 3.79, 36.38], [-4.25, 0.67, 36.09], [-8.12, 5.25, 35.38], [-7.18, 2.14, 35.09], [-3.04, 1.25, 34.49], [-4.17, 2.6, 33.38], [-5.49, 5.65, 33.1], [-9.41, 4.58, 32.29], [-8.07, 1.48, 31.9], [-6.95, 2.86, 30.8], [-3.23, 1.97, 30.29], [-4.23, 5.08, 30.11], [-8.12, 3.39, 29.14], [-7.23, 0.3, 28.86], [-2.93, 5.47, 28.52], [-3.96, 0.51, 27.14], [-5.2, 3.57, 27.47], [-1.43, 2.43, 44.27], [-0.47, 5.5, 44.32], [-14.93, 0.46, 43.1], [-11.18, 5.75, 42.45], [-12.03, 2.65, 42.22], [-0.31, 0.98, 41.39], [-15.0, 4.04, 41.26], [-10.87, 3.17, 40.56], [-12.03, 4.52, 39.47], [-13.34, 1.44, 39.19], [-1.57, 0.3, 38.36], [-0.27, 3.34, 38.1], [-14.8, 4.68, 37.01], [-11.12, 3.79, 36.38], [-12.1, 0.67, 36.09], [-0.27, 5.25, 35.38], [-15.04, 2.14, 35.09], [-10.89, 1.25, 34.49], [-12.03, 2.6, 33.38], [-13.34, 5.65, 33.1], [-1.6, 4.58, 32.4], [-0.28, 1.46, 32.08], [-14.85, 2.83, 30.99], [-11.05, 1.98, 30.17], [-12.07, 5.06, 30.06], [-0.4, 3.4, 29.41], [-15.29, 0.29, 29.11], [-11.15, 5.56, 28.24], [-12.57, 0.5, 27.17], [-13.51, 3.59, 27.51]], "relaxed_positions_A": [[-12.56, 5.66, 6.88], [-10.99, 1.04, 6.88], [-12.56, 2.58, 6.88], [-10.99, 4.12, 6.88], [-10.99, 1.1, 9.08], [-12.56, 2.64, 9.08], [-10.99, 4.18, 9.08], [-12.56, 5.72, 9.08], [-12.56, 2.7, 11.28], [-10.99, 4.24, 11.28], [-12.56, 5.78, 11.28], [-10.99, 1.16, 11.28], [-10.99, 4.3, 13.47], [-12.56, 5.84, 13.47], [-10.99, 1.23, 13.47], [-12.56, 2.76, 13.47], [-12.56, 5.91, 15.67], [-10.99, 1.29, 15.67], [-12.56, 2.83, 15.67], [-10.99, 4.37, 15.67], [-10.99, 1.35, 17.87], [-12.56, 2.89, 17.87], [-10.99, 4.43, 17.87], [-12.56, 5.97, 17.87], [-12.57, 2.96, 20.07], [-10.99, 4.49, 20.07], [-12.57, 6.03, 20.08], [-10.99, 1.41, 20.07], [-11.0, 4.58, 22.28], [-12.57, 6.09, 22.29], [-10.99, 1.46, 22.26], [-12.57, 3.02, 22.25], [-12.53, 0.02, 24.63], [-10.95, 1.56, 24.39], [-12.52, 3.07, 24.36], [-10.98, 4.6, 24.45], [-9.42, 5.66, 6.88], [-7.85, 1.04, 6.88], [-9.42, 2.58, 6.88], [-7.85, 4.12, 6.88], [-7.85, 1.1, 9.08], [-9.42, 2.64, 9.08], [-7.85, 4.18, 9.08], [-9.42, 5.72, 9.08], [-9.42, 2.7, 11.28], [-7.85, 4.24, 11.28], [-9.42, 5.78, 11.28], [-7.85, 1.16, 11.28], [-7.85, 4.3, 13.47], [-9.42, 5.84, 13.47], [-7.85, 1.23, 13.47], [-9.42, 2.76, 13.47], [-9.42, 5.91, 15.67], [-7.85, 1.29, 15.67], [-9.42, 2.83, 15.67], [-7.85, 4.37, 15.67], [-7.85, 1.35, 17.87], [-9.42, 2.89, 17.87], [-7.85, 4.43, 17.87], [-9.42, 5.97, 17.87], [-9.42, 2.96, 20.07], [-7.85, 4.5, 20.07], [-9.42, 6.03, 20.06], [-7.85, 1.41, 20.07], [-7.86, 4.56, 22.27], [-9.41, 6.09, 22.26], [-7.86, 1.46, 22.26], [-9.41, 3.02, 22.26], [-9.43, 0.02, 24.44], [-7.85, 1.52, 24.46], [-9.42, 3.09, 24.45], [-7.85, 4.62, 24.47], [-6.28, 5.66, 6.88], [-4.71, 1.04, 6.88], [-6.28, 2.58, 6.88], [-4.71, 4.12, 6.88], [-4.71, 1.1, 9.08], [-6.28, 2.64, 9.08], [-4.71, 4.18, 9.08], [-6.28, 5.72, 9.08], [-6.28, 2.7, 11.28], [-4.71, 4.24, 11.28], [-6.28, 5.78, 11.28], [-4.71, 1.16, 11.28], [-4.71, 4.3, 13.47], [-6.28, 5.84, 13.47], [-4.71, 1.23, 13.47], [-6.28, 2.76, 13.47], [-6.28, 5.91, 15.67], [-4.71, 1.29, 15.67], [-6.28, 2.83, 15.67], [-4.71, 4.37, 15.67], [-4.71, 1.35, 17.87], [-6.28, 2.89, 17.87], [-4.71, 4.43, 17.87], [-6.28, 5.97, 17.87], [-6.28, 2.96, 20.07], [-4.71, 4.49, 20.07], [-6.28, 6.03, 20.07], [-4.71, 1.41, 20.08], [-4.69, 4.57, 22.3], [-6.28, 6.09, 22.28], [-4.69, 1.46, 22.28], [-6.29, 3.01, 22.24], [-6.27, 0.01, 24.44], [-4.75, 1.58, 24.43], [-6.32, 3.08, 24.34], [-4.75, 4.56, 24.47], [-3.14, 5.66, 6.88], [-1.57, 1.04, 6.88], [-3.14, 2.58, 6.88], [-1.57, 4.12, 6.88], [-1.57, 1.1, 9.08], [-3.14, 2.64, 9.08], [-1.57, 4.18, 9.08], [-3.14, 5.72, 9.08], [-3.14, 2.7, 11.28], [-1.57, 4.24, 11.28], [-3.14, 5.78, 11.28], [-1.57, 1.16, 11.28], [-1.57, 4.3, 13.47], [-3.14, 5.84, 13.47], [-1.57, 1.23, 13.47], [-3.14, 2.76, 13.47], [-3.14, 5.91, 15.67], [-1.57, 1.29, 15.67], [-3.14, 2.83, 15.67], [-1.57, 4.37, 15.67], [-1.57, 1.35, 17.87], [-3.14, 2.89, 17.87], [-1.57, 4.43, 17.87], [-3.14, 5.97, 17.87], [-3.14, 2.96, 20.08], [-1.57, 4.49, 20.08], [-3.14, 6.03, 20.08], [-1.57, 1.41, 20.08], [-1.59, 4.57, 22.3], [-3.14, 6.09, 22.29], [-1.58, 1.46, 22.29], [-3.14, 3.02, 22.27], [-3.14, 0.01, 24.66], [-1.56, 1.54, 24.45], [-3.13, 3.08, 24.42], [-1.57, 4.61, 24.48], [-15.71, 5.66, 6.88], [-14.14, 1.04, 6.88], [-15.71, 2.58, 6.88], [-14.14, 4.12, 6.88], [-14.14, 1.1, 9.08], [-15.71, 2.64, 9.08], [-14.14, 4.18, 9.08], [-15.71, 5.72, 9.08], [-15.71, 2.7, 11.28], [-14.14, 4.24, 11.28], [-15.71, 5.78, 11.28], [-14.14, 1.16, 11.28], [-14.14, 4.3, 13.47], [-15.71, 5.84, 13.47], [-14.14, 1.23, 13.47], [-15.71, 2.76, 13.47], [-15.71, 5.91, 15.67], [-14.14, 1.29, 15.67], [-15.71, 2.83, 15.67], [-14.14, 4.37, 15.67], [-14.14, 1.35, 17.87], [-15.71, 2.89, 17.87], [-14.14, 4.43, 17.87], [-15.71, 5.97, 17.87], [-15.71, 2.96, 20.09], [-14.14, 4.49, 20.07], [-15.7, 6.03, 20.08], [-14.14, 1.41, 20.08], [-14.12, 4.57, 22.31], [-15.7, 6.09, 22.29], [-14.13, 1.46, 22.29], [-15.7, 3.02, 22.28], [0.0, 0.01, 24.45], [-14.14, 1.56, 24.48], [-0.01, 3.09, 24.42], [-14.15, 4.58, 24.51], [-9.29, 2.45, 44.23], [-8.33, 5.52, 44.28], [-7.08, 0.48, 43.06], [-3.34, 5.76, 42.42], [-4.19, 2.66, 42.18], [-8.17, 0.99, 41.35], [-7.16, 4.06, 41.22], [-3.03, 3.19, 40.52], [-4.19, 4.54, 39.43], [-5.5, 1.46, 39.16], [-9.43, 0.32, 38.33], [-8.13, 3.35, 38.06], [-6.96, 4.7, 36.98], [-3.28, 3.81, 36.35], [-4.26, 0.69, 36.06], [-8.13, 5.27, 35.35], [-7.19, 2.16, 35.05], [-3.05, 1.26, 34.45], [-4.18, 2.61, 33.34], [-5.5, 5.67, 33.07], [-9.42, 4.58, 32.26], [-8.08, 1.45, 31.88], [-6.93, 2.84, 30.81], [-3.24, 1.99, 30.25], [-4.24, 5.09, 30.08], [-8.12, 3.43, 29.19], [-7.23, 0.33, 28.77], [-2.92, 5.47, 28.51], [-3.95, 0.5, 27.12], [-5.21, 3.57, 27.33], [-1.44, 2.45, 44.23], [-0.48, 5.52, 44.28], [-14.94, 0.48, 43.06], [-11.19, 5.76, 42.42], [-12.04, 2.66, 42.18], [-0.32, 0.99, 41.35], [-15.01, 4.06, 41.22], [-10.88, 3.19, 40.52], [-12.04, 4.54, 39.43], [-13.35, 1.46, 39.16], [-1.58, 0.32, 38.33], [-0.28, 3.35, 38.06], [-14.81, 4.7, 36.98], [-11.13, 3.81, 36.35], [-12.11, 0.69, 36.06], [-0.28, 5.27, 35.35], [-15.05, 2.16, 35.05], [-10.9, 1.26, 34.45], [-12.04, 2.61, 33.34], [-13.35, 5.67, 33.07], [-1.61, 4.59, 32.38], [-0.29, 1.42, 32.05], [-14.85, 2.82, 30.99], [-11.06, 1.99, 30.13], [-12.12, 5.07, 30.06], [-0.41, 3.46, 29.45], [-15.29, 0.34, 29.01], [-11.14, 5.51, 28.27], [-12.49, 0.51, 27.16], [-13.59, 3.59, 27.38]], "largest_force_eV_per_A": 0.076}, "run_times": ["structure search with the learned potential PET-MAD and D3 (240 atoms): 405 s on 16 vCPUs (AMD EPYC).", "r²SCAN+rVV10 potentials and edges of a bulk crystal in our DFT code, 2 runs (4 to 10 atoms): 5 to 9 s each on 16 vCPUs (AMD EPYC).", "HSE06 band edges of a bulk crystal in our DFT code, 2 runs (4 to 10 atoms): 9 to 13 s each on 16 vCPUs (AMD EPYC).", "r²SCAN+rVV10 relaxation of a slab in our DFT code, 2 runs (180 to 240 atoms): 179 to 1,836 s each on 60 vCPUs (AMD EPYC, Intel Xeon).", "r²SCAN+rVV10 single point of a slab in our DFT code, 2 runs (180 to 240 atoms): 48 to 467 s each on 60 vCPUs (AMD EPYC, Intel Xeon).", "r²SCAN+rVV10 relaxation of a slab in our DFT code (60 atoms): 180 s on 16 vCPUs (AMD EPYC).", "r²SCAN+rVV10 single point of a slab in our DFT code (60 atoms): 28 s on 16 vCPUs (AMD EPYC)."]}